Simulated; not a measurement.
{"reaction": "MoO2Br2 + Si(OH)(OSiH3)3 → MoO2(OH)Br + SiBr(OSiH3)3", "site": "Si(OH)(OSiH3)3 stands for a lone silanol. The surface is silica.", "what": "Exchange. It breaks Mo–Br and Si–O, and makes Mo–O and Si–Br.", "about": "In area-selective deposition, unwanted growth often starts at a few sites or flaws of the surface that should stay bare. This is one first reaction at such a site, of a precursor, a fragment of one, an inhibitor, a co-reactant or a by-product. The second reactant is a small molecule that stands for one site of a surface, and its other groups only cap the bonds that would go on into the solid. It's free in the gas, so it lacks the solid's stiffness, crowding and neighbouring sites, and a cap that bends round and binds can set a value or a trend. Each molecule is taken as a monomer, though some dimerise, as many of Al's do. The entropies and rates are those of two free molecules, so they don't give a chance of sticking to a surface. The reaction was listed by rule, so the same pair may react faster in another way, and its molecules may never have been made. A complex may be held by a cap, and needn't be the lowest. Formulas show which atoms were joined at the start, and no multiple bonds.", "method": {"program": "PySCF 2.15.1, in Gaussian basis sets with density fitting. Elements beyond Kr have scalar-relativistic core potentials, and lighter ones no relativity.", "search": "The learned potential OrbMol-v2 searched each molecule's shapes, conformers and spins. It sought the path from random guesses with the bonds half made, and by drawing the free molecules together, and followed each saddle down on both sides. Isomers of one complex are taken to interconvert freely.", "structures": "The lowest few forms of each molecule and the lowest path's saddles were relaxed in ωB97X-D3(BJ), in def2-TZVP with def2-SVP on C and H. So were that path's intermediates, and the reactants' complex and the deepest one where the potential binds them by over 34 kJ/mol, in one whole spin. That functional also gave the harmonic vibrations (by finite differences), the dipoles, the Mayer bond orders and the Hirshfeld charges, whose free atoms are spherical, spin-restricted Hartree–Fock ones.", "energies": "Single points on those structures in def2-TZVPD, with no counterpoise correction. ωB97M-V is the main method, and each molecule has the spin that is lowest in it. Open shells are unrestricted, and so is a singlet saddle, pair's complex or molecule with a partly filled d shell, where ωB97X-D3(BJ) finds that lower. Those states were tested for stability only in that functional, from which the others start. The d⁰ molecules of Cr, Ru and Os were tested too, unless a doubt says otherwise, but are taken as open shells only where all four functionals prefer that by 8 kJ/mol or more, since exact exchange favours it. Other singlet molecules are restricted and untested. r²SCAN has no exact exchange, and usually puts barriers too low. Spin–orbit coupling is left out, but for the levels of free O, OH and halogen atoms, which are from separate first-order PBE0 runs in our DFT code.", "CCSD(T)": "On restricted Hartree–Fock orbitals with a frozen core, in def2-TZVPP, plus MP2's change on going to def2-QZVPP. It isn't extrapolated to a complete basis. Transition metals' outer s and p shells, and the d shells of Ga to Br and In to I, are correlated in these valence bases with no counterpoise correction, which overbinds their saddles and complexes (by up to 26 kJ/mol, or 39%, in a few tests in MP2).", "thermal_terms": "Ideal gases at 1 bar, of rigid rotors with unscaled harmonic vibrations, each in one conformer. The entropy of modes under about 100 cm⁻¹ is damped by Grimme's formula. All the methods share these terms.", "rates": "Transition-state theory from the free reactants over each saddle, with Eckart's tunnelling. That is in series with their meeting, as hard spheres 5 Å across, and with the products' parting, by detailed balance with such a meeting (or for a single product, with its falling apart at kT/h). They're forward rates, in the limit of high pressure, with any complex in a steady state. An error of 10 kJ/mol changes one eightfold at 300 °C. The shared entropies' error can be tenfold too, and isn't in the spread."}, "known_errors": ["Against measurements on small molecules, ωB97M-V missed three of our five marks. Its reaction enthalpies are off by 7 kJ/mol on average (8%) in 27 cases with no transition metal, which passed, and by 20 (24%) in 14 with one, which missed. Its 16 rates of abstraction are off threefold on average, which passed. Its 12 other rates are off twentyfold, and their changes between like cases by 106%, which missed. The worst are its only two of transition metals: Ti(NMe2)4 with NH3 is ten million times too slow, for no known reason, and Fe(CO)4 with H2, which changes spin, 20,000 times too fast. Its 20 activation energies are off by 7 kJ/mol (42%), which missed. In that order CCSD(T), which lacks that Ti case, is off by 6%, 16%, elevenfold, eightfold and 21%. Four more cases have no calculated rate. Nearly all the rates are of silanes and germanes, and none is of Mo, W, Ru, Rh or Ir, nor of an exchange between centres, a silylation, an addition to an oxo or a transfer of O.", "In 47 random cases with a rate, most of them small, a separate search from other random starts gave one over ten times higher in 1 (2%), by 300,000 times, and over ten times lower in 2.", "DFT refines only the potential's lowest saddle for a stage, unless that fails. ", "No site's model was checked against a measurement on a surface. So a small difference between two sites may be chance."], "molecules": {"MoO2Br2": {"spin": "singlet", "reacting_bonds": ["Mo–Br 2.38 Å, order 1.03"], "charges_e": ["Mo +0.83"], "dipole_D": 1.25, "symmetry_number": 2}, "Si(OH)(OSiH3)3": {"spin": "singlet", "reacting_bonds": ["Si–O 1.63 Å, order 1.34"], "charges_e": ["Si +0.61"], "dipole_D": 0.85, "symmetry_number": 1}, "MoO2(OH)Br": {"spin": "singlet", "reacting_bonds": ["Mo–O 1.86 Å, order 0.97"], "charges_e": ["Mo +0.93"], "dipole_D": 2.69, "symmetry_number": 1}, "SiBr(OSiH3)3": {"spin": "singlet", "reacting_bonds": ["Si–Br 2.22 Å, order 1.08"], "charges_e": ["Si +0.55"], "dipole_D": 0.09, "symmetry_number": 3}}, "reaction_enthalpy_at_298_K_kJ_mol": {"ωB97M-V": 41.9, "PW6B95-D3(BJ)": 47.8, "PBE0-D3(BJ)": 43.5, "r²SCAN-D4": 45.6, "CCSD(T)": 54.6, "range": "12.7 kJ/mol, 27% of their mean size", "signs": "agree"}, "of_which_zero_point_kJ_mol": -1.8, "reaction_entropy_at_298_K_J_mol_K": 0.9, "ωB97M-V_reaction_free_energy_at_1_bar_kJ_mol": {"100 °C": 41.5, "200 °C": 41.2, "300 °C": 40.8, "400 °C": 40.3}, "paths": [{"whole_spin": "singlet", "tries": 200, "path": "The lowest found. A lower one may exist.", "stages": [{"saddle_between": "the reactants' complex and the products' complex, by descents on the potential, whose saddle is like this one", "imaginary_mode_cm-1": "93i", "enthalpy_over_the_free_reactants_at_298_K_kJ_mol": {"ωB97M-V": 71.2, "PW6B95-D3(BJ)": 73.0, "PBE0-D3(BJ)": 74.2, "r²SCAN-D4": 81.4, "range": "10.2 kJ/mol, 14% of their mean size", "signs": "agree"}, "of_which_zero_point_kJ_mol": 3.6, "entropy_at_298_K_J_mol_K": -224.6, "parting": ["Mo–Br 2.73 Å, order 0.49", "Si–O 2.32 Å, order 0.20"], "forming": ["Mo–O 1.98 Å, order 0.62", "Si–Br 2.30 Å, order 0.82"], "charge_on_the_first_reactants_atoms_e": 0.09, "structure_Å": "Mo 0.00 0.00 0.00; Br -0.76 -2.17 1.47; Br -0.04 1.75 -1.67; O 1.43 -0.81 -0.28; O 0.14 0.83 1.43; O -1.74 -0.66 -0.67; H -2.32 -0.05 -1.13; Si -2.78 -2.44 0.40; O -2.61 -3.11 -1.05; Si -1.70 -2.88 -2.41; H -2.23 -1.76 -3.22; H -1.81 -4.14 -3.19; H -0.28 -2.65 -2.06; O -3.86 -1.27 0.65; Si -5.14 -1.21 1.71; H -5.75 0.12 1.55; H -6.13 -2.27 1.38; H -4.65 -1.39 3.10; O -3.32 -3.66 1.35; Si -3.20 -5.30 1.22; H -4.12 -5.80 0.18; H -3.56 -5.87 2.54; H -1.80 -5.67 0.88"}], "lowest_complexes_found": [{"what": "the reactants' complex", "enthalpy_over_the_free_reactants_at_298_K_kJ_mol": {"ωB97M-V": -45.6, "PW6B95-D3(BJ)": -47.1, "PBE0-D3(BJ)": -40.4, "r²SCAN-D4": -34.7, "range": "12.4 kJ/mol, 30% of their mean size", "signs": "agree"}, "entropy_at_298_K_J_mol_K": -200.7, "parting": ["Mo–Br 2.44 Å, order 0.93", "Si–O 1.67 Å, order 1.03"], "forming": ["Mo–O 2.37 Å, order 0.21", "Si–Br 3.52 Å, order 0.00"], "charge_on_the_first_reactants_atoms_e": -0.02}]}], "rates": {"°C": [100, 200, 300, 400], "log10_rate_constant_cm3_per_molecule_and_s": {"ωB97M-V": [-28.1, -25.8, -24.3, -23.1], "PW6B95-D3(BJ)": [-28.4, -26.0, -24.4, -23.3], "PBE0-D3(BJ)": [-28.5, -26.1, -24.5, -23.4], "r²SCAN-D4": [-29.5, -26.9, -25.2, -23.9], "range": [1.4, 1.1, 0.9, 0.8]}, "ωB97M-V_log10_chance_per_collision": [-18.4, -16.2, -14.7, -13.6], "ωB97M-V_limited_at_300_°C_by": "a saddle", "ωB97M-V_tunnelling_factor_at_the_highest_saddle": [1.0, 1.0, 1.0, 1.0]}, "run_times": ["search over shapes, conformers and spins, with the learned potential OrbMol-v2, 4 runs (5 to 18 atoms): 17 to 70 s each on 4 vCPUs (AMD EPYC, Intel Xeon).", "ωB97X-D3(BJ) relaxations and vibrations, and single points in four functionals, in PySCF, 2 runs (5 to 6 atoms): 229 to 280 s each on 8 vCPUs (AMD EPYC).", "ωB97X-D3(BJ) relaxations and vibrations, and single points in four functionals, in PySCF, 2 runs (17 to 18 atoms): 841 to 1,427 s each on 16 vCPUs (AMD EPYC).", "search for a reaction's path, with the learned potential OrbMol-v2, 2 runs (23 atoms): 853 to 905 s each on 16 vCPUs (AMD EPYC).", "ωB97X-D3(BJ) saddle search and vibrations, and single points in four functionals, in PySCF (23 atoms): 4,050 s on 32 vCPUs (AMD EPYC).", "ωB97X-D3(BJ) relaxation of a complex, its vibrations, and single points in four functionals, in PySCF (23 atoms): 4,411 s on 32 vCPUs (AMD EPYC).", "CCSD(T) in a triple-zeta basis, and MP2 in that and a quadruple-zeta one, in PySCF, 2 runs (5 to 6 atoms): 463 to 796 s each on 8 vCPUs (AMD EPYC).", "CCSD(T) in a triple-zeta basis, and MP2 in that and a quadruple-zeta one, in PySCF, 2 runs (17 to 18 atoms): 2,773 to 5,037 s each on 32 vCPUs (AMD EPYC, Intel Xeon)."]}